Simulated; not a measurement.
{"series": "Ordered monolayers: R–SH → RS* + ½ H₂; bare TiC(100); 4.29 molecules per nm²", "what_changes": "the tail", "about": "These values are gathered from the members' own records, and the series may have further members that aren't given here. A pair of members is compared in the methods that have both. The methods disagree on it if two put it in opposite orders, each by more than any stated margin, and it's otherwise too close to tell if one is within that margin. Signs are counted likewise. A percentage is null where the mean size is within the margin. Agreement between methods doesn't show that they're right.", "quantities": [{"quantity": "the energy of the equation, per molecule, in eV", "methods_and_checks": ["Plane-wave PAW DFT in VASP 6.6.1, at 0 K with no vibrations. rev-vdW-DF2 relaxed the structures, and r²SCAN+rVV10, optB88-vdW and BEEF-vdW are single points on those. This slab is thin: with four more planes, two layers' changes of work function moved by 0.10 and 0.06 eV (5 and 19%), and the energy moved by at most 0.05 eV (4%). These calculations missed our marks against measured monolayers, as their changes of work function are off by 69 to 87%, mostly too negative, and their energies are unchecked. A second, harder search of 55 random layers found a packing over 0.1 eV lower for 3 of them, by up to 0.3 eV (16%). It moved their changes of work function, which depend strongly on the packing, by about 0.14 eV (12%) on average, and by up to 1.6 eV."], "members": [{"member": "R = butyl", "note": "This layer is overcrowded: in rev-vdW-DF2 that of 3.57 per nm², at -1.19 eV a molecule, is lower even per area.", "rev-vdW-DF2": -0.96, "r²SCAN+rVV10": -0.94, "optB88-vdW": -1.01, "BEEF-vdW": -0.58}, {"member": "R = phenyl", "rev-vdW-DF2": -0.96, "r²SCAN+rVV10": -0.97, "optB88-vdW": -1.09, "BEEF-vdW": -0.48}, {"member": "R = octyl", "rev-vdW-DF2": -1.32, "r²SCAN+rVV10": -1.32, "optB88-vdW": -1.58, "BEEF-vdW": -0.73}, {"member": "R = dodecyl", "rev-vdW-DF2": -1.65, "r²SCAN+rVV10": -1.68, "optB88-vdW": -2.07, "BEEF-vdW": -0.92}, {"member": "R = octadecyl", "rev-vdW-DF2": -2.17, "r²SCAN+rVV10": -2.2, "optB88-vdW": -2.75, "BEEF-vdW": -1.28}], "agreement": {"margin": 0.1, "all methods": {"on_each_member's_sign": {"agree": 5, "disagree": 0}, "on_each_pair's_order": {"agree": 9, "disagree": 0, "too_close_to_tell": 1}}, "r²SCAN+rVV10 against rev-vdW-DF2": {"on_each_member's_sign": {"agree": 5, "disagree": 0}, "on_each_pair's_order": {"agree": 9, "disagree": 0, "too_close_to_tell": 1}, "mean_difference": -0.01, "mean_absolute_difference_as_percent_of_the_mean_size": 1.3, "mean_absolute_difference_in_changes_between_members_as_percent_of_their_mean_size": 4.2}, "optB88-vdW against rev-vdW-DF2": {"on_each_member's_sign": {"agree": 5, "disagree": 0}, "on_each_pair's_order": {"agree": 9, "disagree": 0, "too_close_to_tell": 1}, "mean_difference": -0.288, "mean_absolute_difference_as_percent_of_the_mean_size": 20.4, "mean_absolute_difference_in_changes_between_members_as_percent_of_their_mean_size": 43.4}, "BEEF-vdW against rev-vdW-DF2": {"on_each_member's_sign": {"agree": 5, "disagree": 0}, "on_each_pair's_order": {"agree": 9, "disagree": 0, "too_close_to_tell": 1}, "mean_difference": 0.614, "mean_absolute_difference_as_percent_of_the_mean_size": 43.5, "mean_absolute_difference_in_changes_between_members_as_percent_of_their_mean_size": 40.8}}}, {"quantity": "the change of work function, in eV", "methods_and_checks": ["Plane-wave PAW DFT in VASP 6.6.1, at 0 K with no vibrations. rev-vdW-DF2 relaxed the structures, and r²SCAN+rVV10, optB88-vdW and BEEF-vdW are single points on those. This slab is thin: with four more planes, two layers' changes of work function moved by 0.10 and 0.06 eV (5 and 19%), and the energy moved by at most 0.05 eV (4%). These calculations missed our marks against measured monolayers, as their changes of work function are off by 69 to 87%, mostly too negative, and their energies are unchecked. A second, harder search of 55 random layers found a packing over 0.1 eV lower for 3 of them, by up to 0.3 eV (16%). It moved their changes of work function, which depend strongly on the packing, by about 0.14 eV (12%) on average, and by up to 1.6 eV."], "members": [{"member": "R = butyl", "note": "This layer is overcrowded: in rev-vdW-DF2 that of 3.57 per nm², at -1.19 eV a molecule, is lower even per area.", "rev-vdW-DF2": -2.02, "r²SCAN+rVV10": -2.1, "optB88-vdW": -1.99, "BEEF-vdW": -1.88}, {"member": "R = phenyl", "rev-vdW-DF2": -0.78, "r²SCAN+rVV10": -0.77, "optB88-vdW": -0.75, "BEEF-vdW": -0.64}, {"member": "R = octyl", "rev-vdW-DF2": -0.83, "r²SCAN+rVV10": -0.81, "optB88-vdW": -0.79, "BEEF-vdW": -0.71}, {"member": "R = dodecyl", "rev-vdW-DF2": -0.82, "r²SCAN+rVV10": -0.8, "optB88-vdW": -0.78, "BEEF-vdW": -0.69}, {"member": "R = octadecyl", "rev-vdW-DF2": -1.88, "r²SCAN+rVV10": -1.97, "optB88-vdW": -1.85, "BEEF-vdW": -1.78}], "agreement": {"margin": 0.3, "all methods": {"on_each_member's_sign": {"agree": 5, "disagree": 0}, "on_each_pair's_order": {"agree": 6, "disagree": 0, "too_close_to_tell": 4}}, "r²SCAN+rVV10 against rev-vdW-DF2": {"on_each_member's_sign": {"agree": 5, "disagree": 0}, "on_each_pair's_order": {"agree": 6, "disagree": 0, "too_close_to_tell": 4}, "mean_difference": -0.024, "mean_absolute_difference_as_percent_of_the_mean_size": 3.5, "mean_absolute_difference_in_changes_between_members_as_percent_of_their_mean_size": 9.0}, "optB88-vdW against rev-vdW-DF2": {"on_each_member's_sign": {"agree": 5, "disagree": 0}, "on_each_pair's_order": {"agree": 6, "disagree": 0, "too_close_to_tell": 4}, "mean_difference": 0.034, "mean_absolute_difference_as_percent_of_the_mean_size": 2.7, "mean_absolute_difference_in_changes_between_members_as_percent_of_their_mean_size": 0.8}, "BEEF-vdW against rev-vdW-DF2": {"on_each_member's_sign": {"agree": 5, "disagree": 0}, "on_each_pair's_order": {"agree": 6, "disagree": 0, "too_close_to_tell": 4}, "mean_difference": 0.126, "mean_absolute_difference_as_percent_of_the_mean_size": 10.0, "mean_absolute_difference_in_changes_between_members_as_percent_of_their_mean_size": 2.8}}}]}